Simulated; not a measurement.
{"material": "Pm-3m TmIn₃(111) on P-3m1 ZrSe₂(0001)", "family": "metals on semiconductors and insulators", "design": {"substrate": "ZrSe2", "film": "TmIn3", "fit": 1}, "method": "One abrupt interface between two stoichiometric slabs in vacuum, at 0 K, with the film strained to the substrate. Indices are on the axes of each space group's standard setting. Each crystal was relaxed beforehand in r²SCAN+rVV10 in VASP. The learned potential PET-MAD ranked its faces and endings, and with D3 chose the arrangement, and but for magnetic metals and some other magnets set the film's thinning and inner displacements and each slab's far face, which DFT holds as they are. r²SCAN+rVV10 in our DFT code (PAW, 480 eV, dipole correction) relaxed up to 6 Å on each side of the interface, and the same atoms of each slab alone, for up to three pairs of endings. The values are those of the pair with the highest work of separation less the cost of its two cuts, which is the potential's less what the bare slabs gain in DFT. Band edges are those of the unstrained bulk crystals in HSE06, plus any spin–orbit shift from r²SCAN in VASP, lined up by the atoms' potentials in each slab's middle, and followed to the interface along any field there.", "check_against_measurements": {"summary": "The barriers were compared with published measurements on 249 pairs, whatever face was measured and with a pair's two barriers related by its measured gap, and were 0.45 eV off for electrons and 0.53 for holes (root mean square), with the largest misses on wide gaps. Their differences between two substrates under one metal beat predicting none, though for electrons only narrowly without the gaps of over 5 eV, but those between two metals on one substrate didn't: they were 0.44 eV off against 0.38, though 70% of those measured at 0.2 eV or more had the right sign. The works were compared with those of 62 pairs, mostly from liquid drops on ceramics or glass and then raised by 28% (the median by which the solid metals' calculated surface energies exceed their liquids' measured surface tensions), and were 0.76 J/m² too high on average, most of all on nitrides, SiC and diamond, and their differences were worse than predicting none (1.04 against 0.54 J/m²). The dipole is unchecked. Where two metals' barriers were calculated to differ by 0.65 eV or more, the measured difference was typically a third of that, so a ranking of metals is the calculation's, and may not hold in real contacts. The 25 electron barriers that were calculated at 0.6 eV or less, with 1.5 eV or more for holes, were 0.5 eV too low on average. About a fifth of the library was added after this comparison: most of its magnets, ordered alloys and semimetals, every crystal of over 24 atoms, and those with Pr, Nd or a noble gas. Eleven electron barriers with those metals, seven of them Cr's, were then 0.77 eV off, or 0.43 without Cr on BN, which was 2.2 eV too low. Three more were stopped unfinished.", "properties": {"electron barrier": {"bar": "missed, with an error in a change of substrate of 0.63 eV, against a bar of 0.40 and 1.31 for predicting no change", "least_change_taken_as_resolved": "0.65 eV"}, "hole barrier": {"bar": "missed, with an error in a change of substrate of 0.80 eV, against a bar of 0.40 and 1.71 for predicting no change", "least_change_taken_as_resolved": "0.8 eV"}}, "failed": {"a barrier's change between two metals on one substrate": "an error of 0.44 eV, against a bar of 0.40 and 0.38 for predicting no change", "work of separation": "an error in a change of 1.04 J/m², against a bar of 0.45 and 0.54 for predicting no change"}}, "known_limit": "Against measurements of liquid metals on crystals with a gap, this method's works of separation did worse than predicting no change. They are those of ideal, clean faces, and can be many times the measured ones, above all on diamond, SiC and nitrides. Where our DFT code holds a lanthanide's 4f shell in the core, it uses pslibrary's PAW files with an added f projector. That projector was set by agreement with VASP, so a repeat in VASP isn't wholly independent.", "warnings": ["The 4f electrons of Tm are held in the core, as for a trivalent atom, by pslibrary's PAW files with an added f projector that was set by agreement with VASP.", "Nothing tests how far the two crystals would react in time, or whether this interface could be grown. Other faces, endings or oxygen contents can give very different values."], "caution": "Some of these results are doubtful; see the notes after them.", "substrate": {"formula": "ZrSe2", "space_group": "P-3m1", "lattice_lengths_A": [3.796, 3.796, 6.192], "face": "(0001)", "cells_in_the_ending": 1, "outer_planes_before_relaxing": "Se, Zr at 1.6 Å", "on_the_relaxed_bare_face": "each element's outermost atom lies at a depth of 0.0 Å for Se and 1.6 Å for Zr", "hse06_gap_eV": 0.85, "r2scan_rvv10_gap_without_spin_orbit_coupling_eV": 0.6, "spin_orbit_coupling_included": true, "bare_ionisation_energy_eV": 5.94, "bare_electron_affinity_eV": 5.09}, "film": {"formula": "TmIn3", "space_group": "Pm-3m", "lattice_lengths_A": [4.554, 4.554, 4.554], "face": "(111)", "cells_in_the_ending": 1, "outer_planes_before_relaxing": "TmIn₃, TmIn₃ at 2.6 Å", "on_the_relaxed_bare_face": "each element's outermost atom lies at a depth of 0.0 Å for In and 0.3 Å for Tm", "note": "The lattice lengths are the unstrained crystal's, and the bare levels the strained film's.", "bare_work_function_eV": 4.11}, "fit": "1 cell of TmIn₃(111) on 3 of ZrSe₂(0001), with [1-10] along [1-100], in 37.4 Å² and 56 atoms; the film is strained by +2.1% and +2.1% in the plane and −1.2% along its normal", "values": {"electron_barrier_eV": 0.17, "hole_barrier_eV": 0.68, "work_of_separation_J_per_m2": 0.69, "shortest_distance_across_A": 2.92, "interface_dipole_eV": -1.15}, "standard_errors": {"electron_barrier_eV": 0.2, "hole_barrier_eV": 0.2, "interface_dipole_eV": 0.2}, "definitions": {"electron_barrier_eV": "The substrate's conduction edge less the Fermi level.", "hole_barrier_eV": "The Fermi level less the substrate's valence edge.", "work_of_separation_J_per_m2": "The energy to part the interface into two relaxed slabs, with the film still strained.", "shortest_distance_across_A": "The shortest distance between an atom of the substrate and one of the film.", "interface_dipole_eV": "How far joining raises the film's levels against the substrate's, from where a common vacuum level puts them.", "standard_errors": "Rough allowances for tied endings, a field in a slab, charge in r²SCAN's bands or a semimetal's gap on the k-mesh. They aren't statistical, and leave out the method's own error."}, "search": ["the learned potential PET-MAD, with D3's dispersion, relaxed 32 placings, and has a work of separation of 0.97 J/m² for this one", "ZrSe₂ ends, before relaxing and in one cell of its face, in Se, Zr at 1.6 Å", "TmIn₃ ends, before relaxing and in one cell of its face, in TmIn₃, TmIn₃ at 2.6 Å", "the potential has no spin, and was given Y in place of Tm"], "other_endings": [], "bonding": "shortest distance across 2.92 Å (In–Se, the film's atom first); contacts within 1.17 times their covalent radii and 0.7 Å of both atoms' shortest: In–Se 8.0 per nm² at 2.92–2.93 Å, Tm–Se 8.0 per nm² at 3.11–3.12 Å", "structure": {"cell_A": [[0.0, 6.575, 0.0], [-5.694, -3.287, 0.0], [0.0, 0.0, 48.0]], "symbols": "Se Zr Se Se Zr Se Se Zr Se Se Zr Se Se Zr Se Se Zr Se Se Zr Se Se Zr Se Se Zr Se Se Zr Se Se Zr Se Se Zr Se Tm In In In Tm In In In Tm In In In Tm In In In Tm In In In", "substrate_atoms": 36, "positions_from_the_learned_potential_A": [[-1.9, 1.1, 6.58], [-3.8, -0.01, 8.14], [-3.8, 2.19, 9.7], [-1.9, 1.1, 12.72], [-3.8, -0.0, 14.28], [-3.8, 2.19, 15.85], [-1.9, 1.1, 18.91], [-3.8, -0.0, 20.48], [-3.8, 2.19, 22.04], [-1.9, 1.1, 25.03], [-3.79, -0.0, 26.55], [-3.81, 2.19, 28.21], [-3.79, 4.38, 6.58], [-0.0, 6.57, 8.14], [-0.0, 2.19, 9.7], [-3.8, -2.19, 12.72], [0.0, 0.0, 14.28], [-0.0, 2.19, 15.85], [-3.8, -2.19, 18.91], [0.0, 0.0, 20.48], [-0.0, 2.19, 22.04], [-3.78, 4.37, 25.03], [-5.69, 3.28, 26.55], [-5.67, -1.12, 28.21], [-5.69, 1.1, 6.58], [-1.9, 3.28, 8.14], [-1.9, -1.09, 9.7], [-0.0, 4.38, 12.72], [-1.9, 3.29, 14.28], [-1.9, 5.48, 15.85], [-0.0, 4.38, 18.91], [-1.9, 3.29, 20.48], [-1.9, 5.48, 22.04], [-5.69, 1.08, 25.02], [-1.89, 3.28, 26.56], [-1.88, -1.08, 28.21], [-3.78, -0.0, 41.22], [-0.95, 1.67, 41.42], [-0.96, 4.89, 41.41], [-3.75, 3.28, 41.42], [-5.68, 3.28, 38.64], [-2.82, 4.9, 38.7], [-2.83, 1.67, 38.7], [-0.02, 3.28, 38.7], [-1.89, 3.29, 36.05], [-4.74, 1.64, 36.05], [-4.74, -1.64, 36.05], [-1.89, -0.0, 36.05], [-3.79, -0.0, 33.45], [-0.89, 1.61, 33.42], [-0.95, 4.99, 33.42], [-3.85, 3.24, 33.42], [-5.69, 3.28, 30.41], [-2.85, 4.84, 30.88], [-2.77, 1.68, 30.88], [-0.08, 3.33, 30.89]], "relaxed_positions_A": [[-1.9, 1.1, 6.58], [-3.8, -0.01, 8.14], [-3.8, 2.19, 9.7], [-1.9, 1.1, 12.72], [-3.8, 0.0, 14.28], [-3.8, 2.19, 15.85], [-1.9, 1.1, 18.91], [-3.8, 0.0, 20.48], [-3.8, 2.19, 22.04], [-1.9, 1.1, 25.04], [-3.79, -0.01, 26.59], [-3.82, 2.19, 28.25], [-3.79, 4.38, 6.58], [-0.0, 6.57, 8.14], [-0.0, 2.19, 9.7], [-3.8, -2.19, 12.72], [0.0, 0.0, 14.28], [0.0, 2.19, 15.85], [-3.8, -2.19, 18.91], [0.0, 0.0, 20.48], [0.0, 2.19, 22.04], [-3.78, 4.38, 25.04], [-5.7, 3.28, 26.58], [-5.68, -1.12, 28.24], [-5.69, 1.1, 6.58], [-1.9, 3.28, 8.14], [-1.9, -1.09, 9.7], [0.0, 4.38, 12.72], [-1.9, 3.29, 14.28], [-1.9, 5.48, 15.85], [0.0, 4.38, 18.91], [-1.9, 3.29, 20.48], [-1.9, 5.48, 22.04], [-5.69, 1.09, 25.04], [-1.89, 3.28, 26.58], [-1.88, -1.08, 28.24], [-3.79, -0.01, 41.18], [-0.95, 1.66, 41.38], [-0.96, 4.88, 41.37], [-3.75, 3.28, 41.38], [-5.69, 3.27, 38.6], [-2.83, 4.89, 38.66], [-2.83, 1.66, 38.66], [-0.03, 3.27, 38.66], [-1.89, 3.28, 36.01], [-4.74, 1.63, 36.01], [-4.74, -1.65, 36.01], [-1.89, -0.01, 36.01], [-3.8, -0.01, 33.42], [-0.88, 1.61, 33.42], [-0.96, 4.99, 33.42], [-3.86, 3.24, 33.42], [-5.7, 3.29, 30.48], [-2.86, 4.84, 30.93], [-2.75, 1.67, 30.92], [-0.08, 3.36, 30.92]], "largest_force_eV_per_A": 0.022}, "notes_on_the_results": {"warnings": ["The Fermi level has reached r²SCAN's own conduction band, whose carriers hold it back, so the barriers are less sure. The edges are read just behind the relaxed atoms."]}, "run_times": ["structure search with the learned potential PET-MAD and D3 (56 atoms): 85 s on 16 vCPUs (Intel Xeon).", "r²SCAN+rVV10 potentials and edges of a bulk crystal in our DFT code (3 atoms): 6 s on 16 vCPUs (AMD EPYC).", "HSE06 band edges of a bulk crystal in our DFT code (3 atoms): 7 s on 16 vCPUs (AMD EPYC).", "r²SCAN+rVV10 relaxation of a slab in our DFT code, 3 runs (20 to 56 atoms): 47 to 247 s each on 16 vCPUs (AMD EPYC, Intel Xeon).", "r²SCAN+rVV10 single point of a slab in our DFT code, 3 runs (20 to 56 atoms): 33 to 139 s each on 16 vCPUs (AMD EPYC)."]}